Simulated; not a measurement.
{"formula": "PaCoAl", "space_group": "P-62m", "property": "Bader charges", "method": {"name": "r²SCAN, with Bader's analysis of the density", "program": "our DFT code", "known_error": "In our tests on over 100 crystals, our DFT code's and VASP's mean charges of an element differed by 0.01 e in the median, and by about 0.3 e at most, in perchlorates, where our DFT code's match a calculation with all the electrons."}, "notes": ["Sites are numbered by element in the order of the structure's list, and are given only where an element's atoms differ by 0.05 e or more.", "A Bader charge is not an oxidation state: in a salt it's usually smaller, and in an alloy it also counts how the atoms share the space.", "Our own script averages the atoms' charges, and gives any maximum of the density on a bond between two like atoms of a non-metal or metalloid to those atoms.", "Electrons between the atoms, as in an electride, count as an atom's unless the density has a maximum there.", "The values leave out spin–orbit coupling.", "The remaining notes are on the crystal's structure and ground state.", "Few compounds of Pa have been made, so a missing competing phase is likelier than usual.", "DFT can miss strong correlation in the 5f bands of protactinium, so the real states at the Fermi level may be quite different."], "values": {"mean_charges_e": {"Pa": 1.14, "Co": -2.09, "Al": 0.95}, "charges_of_unlike_sites_e": {"Co1": -2.97, "Co2": -1.65}, "mean_basin_volumes_Å3": {"Pa": 21.0, "Co": 19.8, "Al": 10.4}}, "structure": {"cell": {"a": 6.706, "c": 3.953}, "sites": [["Pa", "3f", 0.4219, 0, 0], ["Co", "1a", 0, 0, 0], ["Co", "2d", "1/3", "2/3", 0.5], ["Al", "3g", 0.7672, 0, 0.5]], "relaxed_in": "r²SCAN", "starting_structure": "a guess, made by putting other elements into another crystal's structure, and relaxing or resizing it with learned potentials"}, "ground_state": {"method": "r²SCAN", "program": "our DFT code", "energy_above_hull_meV_per_atom": 0, "magnetic_order": "none"}, "run_times": {"this_property": ["Our DFT code, r²SCAN single point with Bader charges (9 atoms, 832 k-points): 2.9 min on 4 vCPUs (Intel Xeon)."]}}